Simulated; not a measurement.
{"material": "amorphous Ge₂₃Te₇₇", "family": "chalcogenide glasses", "design": {"Ge": 23, "As": 0, "Sb": 0, "Si": 0, "Ga": 0, "chalcogens": {"Te": 100}}, "nominal_atomic_percent": {"Ge": 23, "Te": 77.0}, "method": "One small cell of this glass, which a learned potential quenched from the melt. r²SCAN-D3 in the DFT code relaxed the atoms without spin, in a cell whose volume the potential had set, and HSE06 was run on the result. A gap lies between a cell's highest filled and lowest empty levels at Γ. The gap without tail states leaves about four orbitals per hundred atoms out of each band. The formation energy is from the elements' crystals, with no correction. The quench is many orders of magnitude faster than any real melt's, and the glass has no hydrogen or pores, so a deposited film may be denser or lighter. This composition may crystallise or unmix when it is really melted. In tests r²SCAN-D3 lowered the potential's resting cells by 20 to 75 meV/atom, so the potential's structures are approximate.", "check_against_measurements": "None of these values has been checked against measurements.", "atoms_in_the_cell": {"Ge": 19, "Te": 62}, "shows_crystalline_order": false, "formation_energy_ev_per_atom": 0.071, "r2scan_gap_ev": 0.342, "r2scan_gap_without_tail_states_ev": 0.866, "hse06_gap_ev": 0.55, "hse06_gap_without_tail_states_ev": 1.198, "relaxation": {"converged": true, "steps": 44, "energy_change_ev": -2.925, "largest_force_left_ev_per_angstrom": 0.05}, "structure_from_the_learned_potential": {"cubic_cell_side_angstrom": 14.229, "positions_angstrom": {"Ge": [[4.055, 3.891, 13.473], [1.194, 3.014, 10.94], [6.154, 10.924, 9.094], [12.379, 0.895, 10.937], [1.796, 12.017, 3.355], [11.827, 12.312, 3.899], [7.421, 8.456, 11.66], [3.783, 10.823, 2.294], [3.486, 2.405, 7.662], [12.962, 2.748, 4.19], [13.444, 4.562, 11.015], [11.037, 0.451, 7.427], [4.632, 11.094, 12.497], [4.912, 0.121, 10.491], [2.076, 8.702, 4.598], [2.026, 4.673, 4.976], [13.33, 6.568, 3.913], [4.721, 7.519, 14.152], [8.236, 13.467, 4.802]], "Te": [[11.931, 2.91, 7.646], [8.185, 5.383, 14.085], [13.707, 12.008, 1.965], [5.946, 6.279, 8.01], [7.784, 0.02, 13.822], [13.619, 6.464, 9.267], [11.252, 11.07, 12.399], [6.813, 7.133, 1.523], [11.793, 10.164, 8.643], [10.882, 2.994, 13.804], [12.865, 13.331, 6.08], [5.567, 11.256, 6.593], [5.274, 6.931, 11.642], [0.48, 4.403, 2.836], [0.51, 8.396, 2.535], [1.758, 2.483, 13.393], [9.408, 5.494, 5.569], [4.454, 4.347, 4.096], [8.57, 0.936, 6.73], [0.162, 10.794, 9.377], [1.845, 6.846, 6.404], [7.103, 7.005, 5.586], [8.006, 4.899, 9.26], [11.179, 6.366, 2.278], [11.186, 3.252, 10.389], [7.452, 2.192, 1.333], [3.239, 4.158, 9.656], [0.509, 0.76, 9.854], [8.164, 9.296, 9.299], [4.732, 2.128, 1.167], [11.602, 9.372, 0.402], [5.753, 14.005, 3.988], [2.288, 0.352, 3.525], [3.893, 10.217, 10.135], [3.01, 5.812, 0.835], [5.773, 2.598, 10.831], [13.94, 11.569, 12.001], [13.002, 5.533, 13.405], [3.551, 14.079, 8.269], [14.122, 8.041, 12.903], [9.385, 10.307, 1.785], [12.263, 0.618, 13.525], [7.153, 13.083, 10.115], [14.011, 0.886, 2.417], [10.927, 9.802, 4.251], [5.558, 2.808, 6.088], [7.11, 10.53, 13.264], [8.184, 10.995, 5.717], [10.024, 13.986, 2.955], [1.194, 2.725, 6.476], [8.351, 1.748, 11.738], [1.587, 7.127, 10.836], [12.379, 8.516, 6.496], [9.542, 7.124, 12.425], [10.171, 6.28, 8.114], [4.532, 8.765, 3.72], [10.775, 3.607, 2.576], [1.48, 10.98, 5.732], [3.03, 9.776, 14.179], [5.989, 12.221, 1.902], [10.856, 13.408, 9.733], [3.736, 13.54, 12.657]]}}, "structure_relaxed_by_dft": {"cubic_cell_side_angstrom": 14.229, "positions_angstrom": {"Ge": [[4.203, 3.977, 13.51], [1.331, 2.986, 10.79], [6.019, 11.036, 8.796], [12.402, 0.984, 10.865], [2.002, 12.009, 3.403], [12.174, 12.104, 4.141], [7.267, 8.395, 11.354], [3.902, 10.695, 2.295], [3.51, 2.487, 7.362], [13.174, 2.441, 3.945], [13.581, 4.523, 11.115], [11.095, 0.871, 7.071], [4.783, 11.144, 12.334], [5.003, 0.143, 10.336], [1.869, 8.585, 4.563], [1.76, 4.945, 5.066], [12.468, 6.888, 4.616], [4.544, 7.344, 14.13], [8.404, 13.014, 4.765]], "Te": [[11.937, 3.326, 6.997], [8.108, 5.298, 13.708], [13.923, 11.711, 2.179], [5.604, 6.984, 6.985], [8.145, 0.315, 14.202], [13.595, 6.095, 9.099], [11.362, 11.501, 13.249], [6.82, 6.934, 1.249], [11.495, 10.122, 10.126], [11.221, 3.145, 14.081], [13.104, 13.924, 5.755], [5.403, 10.893, 6.273], [5.13, 6.824, 11.599], [14.025, 4.982, 3.266], [14.211, 8.155, 2.79], [2.186, 2.231, 13.092], [9.611, 5.062, 6.048], [3.834, 4.415, 3.508], [8.762, 1.089, 5.972], [14.13, 11.06, 10.187], [1.582, 7.052, 6.612], [7.672, 7.08, 5.164], [6.698, 5.087, 8.673], [10.567, 6.641, 2.671], [11.288, 3.329, 10.777], [7.554, 2.567, 1.425], [3.332, 4.14, 9.441], [0.488, 0.764, 9.702], [7.975, 9.307, 9.022], [4.841, 2.291, 1.313], [11.371, 9.02, 0.262], [6.108, 13.899, 3.822], [2.514, 0.323, 3.751], [3.864, 10.276, 10.016], [2.683, 5.75, 0.784], [5.885, 2.527, 11.014], [14.049, 12.087, 12.913], [13.245, 5.685, 13.442], [3.578, 14.209, 8.129], [0.183, 8.105, 12.593], [9.94, 9.504, 2.623], [12.436, 0.635, 13.467], [7.195, 13.068, 9.868], [0.562, 1.25, 2.093], [11.462, 9.849, 5.403], [5.308, 3.07, 5.61], [7.165, 10.342, 13.105], [8.069, 10.467, 5.677], [10.12, 12.868, 2.664], [1.096, 2.835, 6.463], [8.343, 1.457, 11.705], [1.588, 7.063, 10.496], [12.91, 9.421, 7.801], [9.422, 7.065, 11.927], [9.332, 5.861, 8.727], [4.298, 8.429, 3.533], [10.859, 2.617, 2.649], [1.593, 10.901, 5.727], [3.176, 9.811, 14.087], [5.97, 12.147, 1.706], [10.911, 13.721, 9.309], [3.915, 13.589, 12.628]]}}, "run_times": ["a learned potential's quench at 0.5 K/ps in LAMMPS, 4 melts to a run, 4 runs (400 atoms): 5,427 to 5,471 s each on 4 vCPUs (AMD EPYC).", "a learned potential's quench of 6 small cells in LAMMPS (79 atoms): 268 s on 4 vCPUs (AMD EPYC).", "r²SCAN-D3 relaxation, 6 runs (79 to 81 atoms): 150 to 1,007 s each on 16 vCPUs (AMD EPYC, Intel Xeon).", "r²SCAN-D3 single point, 6 runs (79 to 81 atoms): 9 to 21 s each on 16 vCPUs (AMD EPYC).", "HSE06 single point, 6 runs (79 to 81 atoms): 32 to 57 s each on 16 vCPUs (AMD EPYC)."]}